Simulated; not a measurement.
{"formula": "Ca3Ga2As4", "space_group": "C2/c", "property": "band gap", "method": {"name": "HSE06, without phonons or spin–orbit coupling, but for the values that name the coupling", "program": "dft", "known_error": "In our tests on 150 semiconductors to which it gave 1 to 4 eV, HSE06 missed the measured gap by 0.3 eV on average, and was up to about 1 eV too narrow in ionic ones."}, "notes": ["HSE06's band edges were sought on its k-mesh, at points where the ground state's bands lie at or near their edges, and where its own levels pointed to a narrower gap. So a place that symmetry doesn't fix is usually taken from those bands, and is only rough.", "Coordinates of k are in the reciprocal axes of the conventional cell."], "caution": "The crystal's structure or ground state is in some doubt; see the notes after the results.", "values": {"band_gap_eV": 1.23, "gap_type": "indirect", "valence_top_at": "Γ", "conduction_bottom_at": "near k = (0.33, 0, −0.01)", "least_direct_gap_eV": 1.36, "least_direct_gap_at": "near k = (0.2, 0, −0.02)", "band_gap_with_spin_orbit_eV": 1.2}, "structure": {"cell": {"a": 12.973, "b": 10.153, "c": 6.635, "beta": 91.48}, "sites": [["Ca", "4e", 0, 0.1007, 0.25], ["Ca", "8f", 0.1226, 0.3742, 0.98], ["Ga", "8f", 0.2028, 0.1213, 0.5912], ["As", "8f", 0.112, 0.3291, 0.4789], ["As", "8f", 0.1522, 0.0902, 0.9397]], "relaxed_in": "r²SCAN", "starting_structure": "a guess, made by putting other elements into another crystal's structure, and relaxing or resizing it with learned potentials"}, "ground_state": {"method": "r²SCAN", "program": "dft", "energy_above_hull_meV_per_atom": 11, "band_gap_eV": 0.96, "magnetic_order": "none"}, "notes_on_the_results": {"notes": ["At their nearest, the two edges' k-points lie 0.16 Å⁻¹ apart.", "The gap with spin–orbit coupling is HSE06's, less the 0.03 eV that the coupling takes from the gap in r²SCAN on this structure.", "The remaining notes are on the crystal's structure and ground state.", "The crystal lies 11 meV per atom above another structure of this formula, one built by analogy with a form of Ca₃In₂As₄, in space group Pnnm."]}, "run_times": {"this_property": ["HSE06 single point with band energies (18 atoms, 36 k-points, bands at 6 k-points): 45 s on 32 vCPUs (AMD EPYC).", "r²SCAN+SOC single point with band energies (18 atoms, 24 k-points, with a search for the band edges over many further k-points): 23 s on 16 vCPUs (AMD EPYC).", "Together these used 30 vCPU-minutes.", "Of these, the runs added for a study of the band edges with spin–orbit coupling (methods run: r²SCAN+SOC) used 6.1 vCPU-minutes.", "A calculation may also rest on runs that weren't added for it."]}}